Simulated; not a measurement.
{"series": "Wet etching by HF with H₃O⁺, with 3 further water molecules: SiF₃ bound to N", "what_changes": "the group that leaves", "about": "These values are gathered from the members' own records, and the series may have further members that aren't given here. A pair of members is compared in the methods that have both. The methods disagree on it if two put it in opposite orders, each by more than any stated margin, and it's otherwise too close to tell if one is within that margin. Signs are counted likewise. A percentage is null where the mean size is within the margin. Agreement between methods doesn't show that they're right.", "quantities": [{"quantity": "the free-energy barrier at 25 °C, in kJ/mol, as the largest rise from the separate reactants, their complex or an intermediate", "methods_and_checks": ["Each cluster is a free molecule, whose name gives the bond that breaks after a dash, or as atoms 1 and 2 of its SMILES, and one step's rate isn't a film's etch rate. The functionals' values are def2-TZVPD single points by PySCF 2.15.1, in SMD water unless another continuum is named, on B3LYP-D4's structures, which a learned potential proposed, and with B3LYP-D4's vibrations. Any CCSD(T) is Psi4 1.11's DLPNO, with MP2's correction to the basis limit and ωB97M-V's solvation. The separate reactants are the cluster alone, and the etchant with its waters, each at 1 mol/L but for water, which is pure. Every method's barrier is along the path whose top is the lowest found by ωB97M-V, though it may start from a minimum beside that path, and every method's highest free energy is on that same path, which needn't be the lowest by the other methods. These calculations missed their check against measurements. ωB97M-V's barriers are 13 kJ/mol (17%) off on average for molecules in water, and order 49 of 53 clearly different pairs rightly, but its differences are about as far off as the measured ones are large. Against films' etch rates it's 27 kJ/mol (30%) off for Si, Ge and their compounds, and 44 (54%) too low for metals' oxides. It orders only 24 of 35 clear pairs of films rightly, and wrongly makes nitride faster than silica in dilute HF, and Ge slower than Si in H₂O₂.", "The etchant's parts start together, and the cost of bringing them together from a dilute bath is left out."], "members": [{"member": "SiF₃–NH₂", "note": "Associative. Its zero leaves out the coming together of HF and H₃O⁺ from a dilute bath, whose free energy is +21 kJ/mol by ωB97M-V at 1 mol/L, from three waters round each.", "ωB97M-V": 73.0, "PBE0-D3(BJ)": 75.6, "r²SCAN-D4": 71.6, "LC-ωPBE-D3(BJ)": 80.8, "CCSD(T)": 72.6, "ωB97M-V in C-PCM": 72.2}, {"member": "SiF₃–NHSiH₃", "note": "Associative. Its zero leaves out the coming together of HF and H₃O⁺ from a dilute bath, whose free energy is +21 kJ/mol by ωB97M-V at 1 mol/L, from three waters round each. Its record lists a doubt.", "ωB97M-V": 54.8, "PBE0-D3(BJ)": 54.5, "r²SCAN-D4": 54.9, "LC-ωPBE-D3(BJ)": 64.4, "CCSD(T)": 43.8, "ωB97M-V in C-PCM": 51.9}, {"member": "SiF₃–N(SiH₃)₂", "note": "Associative. Its zero leaves out the coming together of HF and H₃O⁺ from a dilute bath, whose free energy is +21 kJ/mol by ωB97M-V at 1 mol/L, from three waters round each.", "ωB97M-V": 44.9, "PBE0-D3(BJ)": 53.9, "r²SCAN-D4": 47.1, "LC-ωPBE-D3(BJ)": 50.5, "CCSD(T)": 53.8, "ωB97M-V in C-PCM": 63.2}, {"member": "SiF₃–NHSi(NH₂)₃", "note": "Associative. Its zero leaves out the coming together of HF and H₃O⁺ from a dilute bath, whose free energy is +21 kJ/mol by ωB97M-V at 1 mol/L, from three waters round each.", "ωB97M-V": 42.6, "PBE0-D3(BJ)": 35.3, "r²SCAN-D4": 32.3, "LC-ωPBE-D3(BJ)": 39.7, "ωB97M-V in C-PCM": 45.1}, {"member": "SiF₃–NHSi(OH)₃", "note": "Associative. Its zero leaves out the coming together of HF and H₃O⁺ from a dilute bath, whose free energy is +21 kJ/mol by ωB97M-V at 1 mol/L, from three waters round each.", "ωB97M-V": 38.6, "PBE0-D3(BJ)": 38.7, "r²SCAN-D4": 33.7, "LC-ωPBE-D3(BJ)": 42.5, "ωB97M-V in C-PCM": 45.6}, {"member": "SiF₃–NHSiF₃", "note": "Associative. Its zero leaves out the coming together of HF and H₃O⁺ from a dilute bath, whose free energy is +21 kJ/mol by ωB97M-V at 1 mol/L, from three waters round each. Its record lists a doubt.", "ωB97M-V": 28.8, "PBE0-D3(BJ)": 31.8, "r²SCAN-D4": 29.3, "LC-ωPBE-D3(BJ)": 33.3, "ωB97M-V in C-PCM": 51.6}, {"member": "SiF₃–NHSi(CH₃)₃", "note": "Associative. Its zero leaves out the coming together of HF and H₃O⁺ from a dilute bath, whose free energy is +21 kJ/mol by ωB97M-V at 1 mol/L, from three waters round each. Its record lists a doubt.", "ωB97M-V": 70.9, "PBE0-D3(BJ)": 65.0, "r²SCAN-D4": 69.3, "LC-ωPBE-D3(BJ)": 75.9, "ωB97M-V in C-PCM": 68.8}, {"member": "SiF₃–NHCH₃", "note": "Associative. Its zero leaves out the coming together of HF and H₃O⁺ from a dilute bath, whose free energy is +21 kJ/mol by ωB97M-V at 1 mol/L, from three waters round each.", "ωB97M-V": 72.6, "PBE0-D3(BJ)": 75.1, "r²SCAN-D4": 74.2, "LC-ωPBE-D3(BJ)": 79.3, "CCSD(T)": 74.9, "ωB97M-V in C-PCM": 77.9}, {"member": "SiF₃–N(CH₃)₂", "note": "Associative. Its zero leaves out the coming together of HF and H₃O⁺ from a dilute bath, whose free energy is +21 kJ/mol by ωB97M-V at 1 mol/L, from three waters round each.", "ωB97M-V": 70.8, "PBE0-D3(BJ)": 73.2, "r²SCAN-D4": 70.8, "LC-ωPBE-D3(BJ)": 74.0, "ωB97M-V in C-PCM": 77.0}, {"member": "SiF₃–N(CH₃)SiH₃", "note": "Associative. Its zero leaves out the coming together of HF and H₃O⁺ from a dilute bath, whose free energy is +21 kJ/mol by ωB97M-V at 1 mol/L, from three waters round each. Its record lists a doubt.", "ωB97M-V": 51.6, "PBE0-D3(BJ)": 56.1, "r²SCAN-D4": 50.7, "LC-ωPBE-D3(BJ)": 57.4, "ωB97M-V in C-PCM": 62.8}, {"member": "SiF₃–NHBH₂", "note": "Associative. Its zero leaves out the coming together of HF and H₃O⁺ from a dilute bath, whose free energy is +21 kJ/mol by ωB97M-V at 1 mol/L, from three waters round each.", "ωB97M-V": 56.7, "PBE0-D3(BJ)": 59.8, "r²SCAN-D4": 53.4, "LC-ωPBE-D3(BJ)": 59.7, "CCSD(T)": 58.7, "ωB97M-V in C-PCM": 75.8}], "agreement": {"margin": 4.0, "all methods": {"on_each_member's_sign": {"agree": 11, "disagree": 0}, "on_each_pair's_order": {"agree": 35, "disagree": 7, "too_close_to_tell": 13}}, "PBE0-D3(BJ) against ωB97M-V": {"on_each_member's_sign": {"agree": 11, "disagree": 0}, "on_each_pair's_order": {"agree": 41, "disagree": 0, "too_close_to_tell": 14}, "mean_difference": 1.25, "mean_absolute_difference_as_percent_of_the_mean_size": 6.7, "mean_absolute_difference_in_changes_between_members_as_percent_of_their_mean_size": 27.9}, "r²SCAN-D4 against ωB97M-V": {"on_each_member's_sign": {"agree": 11, "disagree": 0}, "on_each_pair's_order": {"agree": 42, "disagree": 0, "too_close_to_tell": 13}, "mean_difference": -1.64, "mean_absolute_difference_as_percent_of_the_mean_size": 4.4, "mean_absolute_difference_in_changes_between_members_as_percent_of_their_mean_size": 21.0}, "LC-ωPBE-D3(BJ) against ωB97M-V": {"on_each_member's_sign": {"agree": 11, "disagree": 0}, "on_each_pair's_order": {"agree": 44, "disagree": 0, "too_close_to_tell": 11}, "mean_difference": 4.75, "mean_absolute_difference_as_percent_of_the_mean_size": 9.6, "mean_absolute_difference_in_changes_between_members_as_percent_of_their_mean_size": 19.5}, "ωB97M-V in C-PCM against ωB97M-V": {"on_each_member's_sign": {"agree": 11, "disagree": 0}, "on_each_pair's_order": {"agree": 36, "disagree": 4, "too_close_to_tell": 15}, "mean_difference": 7.87, "mean_absolute_difference_as_percent_of_the_mean_size": 16.2, "mean_absolute_difference_in_changes_between_members_as_percent_of_their_mean_size": 58.1}, "CCSD(T) against ωB97M-V": {"on_each_member's_sign": {"agree": 5, "disagree": 0}, "on_each_pair's_order": {"agree": 7, "disagree": 1, "too_close_to_tell": 2}, "mean_difference": 0.36, "mean_absolute_difference_as_percent_of_the_mean_size": 8.1, "mean_absolute_difference_in_changes_between_members_as_percent_of_their_mean_size": 57.4}}}, {"quantity": "the path's highest free energy above the separate reactants at 25 °C, in kJ/mol", "methods_and_checks": ["Each cluster is a free molecule, whose name gives the bond that breaks after a dash, or as atoms 1 and 2 of its SMILES, and one step's rate isn't a film's etch rate. The functionals' values are def2-TZVPD single points by PySCF 2.15.1, in SMD water unless another continuum is named, on B3LYP-D4's structures, which a learned potential proposed, and with B3LYP-D4's vibrations. Any CCSD(T) is Psi4 1.11's DLPNO, with MP2's correction to the basis limit and ωB97M-V's solvation. The separate reactants are the cluster alone, and the etchant with its waters, each at 1 mol/L but for water, which is pure. Every method's barrier is along the path whose top is the lowest found by ωB97M-V, though it may start from a minimum beside that path, and every method's highest free energy is on that same path, which needn't be the lowest by the other methods. These calculations missed their check against measurements. ωB97M-V's barriers are 13 kJ/mol (17%) off on average for molecules in water, and order 49 of 53 clearly different pairs rightly, but its differences are about as far off as the measured ones are large. Against films' etch rates it's 27 kJ/mol (30%) off for Si, Ge and their compounds, and 44 (54%) too low for metals' oxides. It orders only 24 of 35 clear pairs of films rightly, and wrongly makes nitride faster than silica in dilute HF, and Ge slower than Si in H₂O₂.", "The etchant's parts start together, and the cost of bringing them together from a dilute bath is left out."], "members": [{"member": "SiF₃–NH₂", "ωB97M-V": 36.7, "PBE0-D3(BJ)": 39.8, "r²SCAN-D4": 34.4, "LC-ωPBE-D3(BJ)": 43.7, "CCSD(T)": 40.7}, {"member": "SiF₃–NHSiH₃", "ωB97M-V": 34.1, "PBE0-D3(BJ)": 39.4, "r²SCAN-D4": 31.7, "LC-ωPBE-D3(BJ)": 39.3, "CCSD(T)": 39.2, "ωB97M-V in C-PCM": 51.9}, {"member": "SiF₃–N(SiH₃)₂", "ωB97M-V": 44.9, "PBE0-D3(BJ)": 53.9, "r²SCAN-D4": 47.1, "LC-ωPBE-D3(BJ)": 50.5, "CCSD(T)": 53.8, "ωB97M-V in C-PCM": 63.2}, {"member": "SiF₃–NHSi(NH₂)₃", "ωB97M-V": -16.6, "PBE0-D3(BJ)": -18.9, "r²SCAN-D4": -23.8, "LC-ωPBE-D3(BJ)": -16.6, "ωB97M-V in C-PCM": -12.9}, {"member": "SiF₃–NHSi(OH)₃", "ωB97M-V": 35.5, "PBE0-D3(BJ)": 38.7, "r²SCAN-D4": 33.7, "LC-ωPBE-D3(BJ)": 42.5, "ωB97M-V in C-PCM": 45.6}, {"member": "SiF₃–NHSiF₃", "ωB97M-V": 28.8, "PBE0-D3(BJ)": 31.8, "r²SCAN-D4": 29.3, "LC-ωPBE-D3(BJ)": 33.3, "ωB97M-V in C-PCM": 51.6}, {"member": "SiF₃–NHSi(CH₃)₃", "ωB97M-V": 41.9, "PBE0-D3(BJ)": 42.7, "r²SCAN-D4": 42.3, "LC-ωPBE-D3(BJ)": 44.6, "ωB97M-V in C-PCM": 42.3}, {"member": "SiF₃–NHCH₃", "ωB97M-V": 32.1, "PBE0-D3(BJ)": 35.2, "r²SCAN-D4": 33.3, "LC-ωPBE-D3(BJ)": 38.9, "CCSD(T)": 31.8, "ωB97M-V in C-PCM": 38.1}, {"member": "SiF₃–N(CH₃)₂", "ωB97M-V": 34.3, "PBE0-D3(BJ)": 39.4, "r²SCAN-D4": 33.7, "LC-ωPBE-D3(BJ)": 40.0, "ωB97M-V in C-PCM": 33.7}, {"member": "SiF₃–N(CH₃)SiH₃", "ωB97M-V": 49.2, "PBE0-D3(BJ)": 56.1, "r²SCAN-D4": 49.3, "LC-ωPBE-D3(BJ)": 53.7, "ωB97M-V in C-PCM": 62.8}, {"member": "SiF₃–NHBH₂", "ωB97M-V": 56.7, "PBE0-D3(BJ)": 59.8, "r²SCAN-D4": 53.4, "LC-ωPBE-D3(BJ)": 59.7, "CCSD(T)": 58.7, "ωB97M-V in C-PCM": 75.8}]}]}